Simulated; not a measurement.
{"formula": "V12GaAs3", "space_group": "Pmmm", "property": "Bader charges", "method": {"name": "r²SCAN, with Bader's analysis of the density", "program": "our DFT code", "known_error": "In our tests on over 100 crystals, our DFT code's and VASP's mean charges of an element differed by 0.01 e in the median, and by about 0.3 e at most, in perchlorates, where our DFT code's match a calculation with all the electrons."}, "notes": ["A Bader charge is not an oxidation state: in a salt it's usually smaller, and in an alloy it also counts how the atoms share the space.", "Our own script averages the atoms' charges, and gives any maximum of the density on a bond between two like atoms of a non-metal or metalloid to those atoms.", "Electrons between the atoms, as in an electride, count as an atom's unless the density has a maximum there."], "structure": {"cell": {"a": 4.721, "b": 4.722, "c": 9.432}, "sites": [["V", "2i", 0.2481, 0, 0], ["V", "2j", 0.2483, 0, 0.5], ["V", "2r", 0, 0.5, 0.1261], ["V", "2r", 0, 0.5, 0.3739], ["V", "4v", 0.5, 0.2473, 0.2523], ["Ga", "1f", 0.5, 0.5, 0], ["As", "1h", 0.5, 0.5, 0.5], ["As", "2q", 0, 0, 0.2498]], "relaxed_in": "r²SCAN", "starting_structure": "a guess, made by putting other elements into another crystal's structure, and relaxing or resizing it with learned potentials"}, "values": {"mean_charges_e": {"V": 0.47, "Ga": -1.13, "As": -1.49}, "mean_basin_volumes_Å3": {"V": 11.5, "Ga": 16.6, "As": 18.5}}, "ground_state": {"method": "r²SCAN", "program": "our DFT code", "energy_above_hull_meV_per_atom": 13, "magnetic_order": "none"}, "run_times": {"this_property": ["Our DFT code, r²SCAN single point with Bader charges (16 atoms, 448 k-points): 40 s on 16 vCPUs (Intel Xeon)."]}}